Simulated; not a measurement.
{"property": "how strain changes a point defect's energies", "host": "rutile SnO2", "formula": "SnO2", "defect": "Fe on a site of Sn", "symbol": "Fe_Sn", "method": "Plane-wave PAW DFT, in a supercell of 120 sites with one k-point away from Γ, Gaussian smearing of 0.01 eV and no symmetry, at 0 K and without vibrations, dispersion or spin–orbit coupling. Each charge starts from its own lowest site, structure and spin, which a search of many sites, rebonded shapes and random moves had found in r²SCAN and HSE06, without strain. HSE06 relaxed the atoms to 0.005 eV/Å without strain, and to 0.01 at each strain of the series. DD-r²SCAN and r²SCAN each moved the atoms again, without strain. Each method has its own lattice and elastic constants, and its cutoff's middle is 510 eV in HSE06, 570 eV in DD-r²SCAN and 570 eV in r²SCAN. DD-r²SCAN is a dielectric-dependent global hybrid on r²SCAN, whose 24.3% of exact exchange is the inverse of r²SCAN's optical permittivity. G₀W₀ gives only the slope of the host's gap, on r²SCAN's orbitals and lattice and among 4×4×4 k-points, and warned that its gap or screening isn't converged. Each relaxed cell was searched for lower electronic states, with an open shell's net spin held. A strained one starts from the unstrained structure and magnetic order, so another form may come lower under strain. Dipoles come from the stress less the perfect supercell's, averaged over the defect's own symmetry. Charged formation energies have Kumagai and Oba's correction, with r²SCAN's static permittivity and its slope in the strain. Their dipoles take the band edge's own slope, in place of the program's estimated offset.", "known_error": "Against measurements, and as a share of their mean size, HSE06 missed the volumes of 12 dopants in Si, Ge, GaAs and diamond by 20% on average, the pressure shifts of 16 levels in Si, Ge, GaAs and InP by 19%, and the traceless dipoles of 6 defects in Si and diamond by 26%, with every clear sign right. Most of those levels' shifts are largely the band's own. No other host was checked, and so no oxide or nitride.", "definitions": "Strain and stress are positive in tension. The conventional cell's a lies along x and its b in the plane of x and y, and tensors are listed as xx, yy, zz, yz, xz and xy. The elastic dipole is minus the formation energy's slope in the strain, with the atoms' chemical potentials fixed. The relaxation volume is that energy's slope in the pressure, where 1 Å³ is 6.24 meV/GPa. It's the crystal's change of volume at a fixed number of sites. An atom's listed neighbours are only its nearest, and may leave out bonds that are over about a tenth longer. A charged defect's values depend on where its electrons go, and have the Fermi level tied to the valence band's top unless they name the conduction band. Where a strain splits either edge, dipoles and slopes take its mean, while the series takes the highest valence state and the lowest conduction one. Under biaxial strain the crystal is a film on the named plane with a free face, and under uniaxial stress a bar along the named direction with free sides, both by linear elasticity. The values hold only for the printed form and its copies under the host's symmetry. Any form on an unlike site or along an unlike bond wasn't strained, though it can lie close in energy and have slopes of the other sign.", "notes": ["All the methods share a supercell and k-point that needn't have the host's symmetry. Where an unpaired electron has nearly equal orbitals to choose from, that can pick one or turn the dipole.", "At a biaxial strain of -2% in HSE06, the charge 0 may have changed its form, as its energy is 100 meV lower than the stresses account for."], "host_crystal": {"space_group": "P4_2/mnm", "a_b_c_Å": {"HSE06": [4.755, 4.755, 3.188], "DD-r²SCAN": [4.721, 4.721, 3.172], "r²SCAN": [4.76, 4.76, 3.201]}, "volume_per_atom_Å3": {"HSE06": 12.01, "DD-r²SCAN": 11.78, "r²SCAN": 12.08}, "bulk_modulus_GPa": {"HSE06": 206, "DD-r²SCAN": 227, "r²SCAN": 203}, "elastic_constants_in_HSE06_GPa": {"C11": 259, "C12": 173, "C13": 155, "C33": 454, "C44": 101, "C66": 206}, "band_gap_eV": {"HSE06": 2.94, "DD-r²SCAN": 4.32, "r²SCAN": 1.78}, "gap_under_pressure_meV_per_GPa": {"HSE06": 55.0, "DD-r²SCAN": 53.7, "r²SCAN": 53.5, "G₀W₀": 69.0}, "dipole_to_add_per_unit_charge_for_the_conduction_band_in_HSE06_eV": [10.5, 10.5, 15.2, 0.0, 0.0, 0.0]}, "states": [{"charge": 1, "net_spin_μB": 3, "structure_in_HSE06": {"point_group_within_0.04_Å": "mmm", "in_words": "One Fe has 6 O at 1.88 to 1.92 Å, and lies on a site of Sn, which in the perfect crystal has 6 neighbours at a mean 2.06 Å. The largest moments, in μB, are 2.99 on Fe.", "nearest_atoms_Å": ["Fe 0.00 0.00 0.00", "O -0.87 0.87 1.43", "O 0.87 -0.87 -1.43", "O 0.87 -0.87 1.43", "O -0.87 0.87 -1.43", "O -1.36 -1.36 0.00", "O 1.36 1.36 0.00"]}, "Bader_charges_and_volumes_in_HSE06": "Fe +2.08 e and 6.6 Å³; the perfect host's O -1.32 e and 13.1 Å³; the perfect host's Sn +2.64 e and 9.8 Å³", "elastic_dipole_eV": {"HSE06": [-11.7, -11.7, -15.8, 0.0, 0.0, -2.7], "DD-r²SCAN": [-12.4, -12.4, -15.8, 0.0, 0.0, -2.8], "r²SCAN": [-11.9, -11.9, -15.9, 0.0, 0.0, -2.4]}, "relaxation_volume_Å3": {"HSE06": -9.6, "DD-r²SCAN": -9.2, "r²SCAN": -10.0}, "relaxation_volume_with_the_Fermi_level_at_the_conduction_band_Å3": {"HSE06": -0.8, "DD-r²SCAN": -0.6, "r²SCAN": -1.4}, "slopes_of_the_formation_energy": {"meV_per_%_of_biaxial_strain": {"(0 0 1)": {"HSE06": 126, "DD-r²SCAN": 139, "r²SCAN": 128}}, "meV_per_%_of_strain_under_uniaxial_stress": {"[1 0 0]": {"HSE06": 26, "DD-r²SCAN": 28, "r²SCAN": 26}}}}, {"charge": 0, "net_spin_μB": 4, "structure_in_HSE06": {"point_group_within_0.04_Å": "mmm", "in_words": "One Fe has 6 O at 1.91 to 2.06 Å, and lies on a site of Sn, which in the perfect crystal has 6 neighbours at a mean 2.06 Å. The largest moments, in μB, are 3.64 on Fe, 0.11 on O and 0.11 on O.", "nearest_atoms_Å": ["Fe 0.00 0.00 0.00", "O -0.88 0.88 1.45", "O 0.88 -0.88 -1.45", "O 0.88 -0.88 1.46", "O -0.88 0.88 -1.46", "O -1.46 -1.46 0.00", "O 1.46 1.46 0.00"]}, "Bader_charges_and_volumes_in_HSE06": "Fe +2.07 e and 7.1 Å³", "elastic_dipole_eV": {"HSE06": [-5.0, -5.0, -14.1, 0.0, 0.0, 1.7], "DD-r²SCAN": [-5.6, -5.6, -14.2, 0.0, 0.0, 1.5], "r²SCAN": [-5.8, -5.8, -13.0, -1.5, 1.5, 1.1]}, "relaxation_volume_Å3": {"HSE06": -5.1, "DD-r²SCAN": -5.0, "r²SCAN": -5.6}, "slopes_of_the_formation_energy": {"meV_per_%_of_biaxial_strain": {"(0 0 1)": {"HSE06": 4, "DD-r²SCAN": 13, "r²SCAN": 25}}, "meV_per_%_of_strain_under_uniaxial_stress": {"[1 0 0]": {"HSE06": 1, "DD-r²SCAN": 3, "r²SCAN": 5}}}}, {"charge": -1, "net_spin_μB": 5, "structure_in_HSE06": {"point_group_within_0.04_Å": "mmm", "in_words": "One Fe has 6 O at 2.04 Å, and lies on a site of Sn, which in the perfect crystal has 6 neighbours at a mean 2.06 Å. The largest moments, in μB, are 4.28 on Fe, 0.10 on O, 0.10 on O and 0.10 on O.", "nearest_atoms_Å": ["Fe 0.00 0.00 0.00", "O -1.45 -1.44 0.00", "O -0.91 0.92 1.57", "O 0.91 -0.92 -1.57", "O 0.91 -0.92 1.57", "O 1.45 1.44 0.00", "O -0.91 0.92 -1.57"]}, "Bader_charges_and_volumes_in_HSE06": "Fe +2.01 e and 7.7 Å³", "elastic_dipole_eV": {"HSE06": [-2.2, -2.2, -4.7, 0.0, 0.0, 1.2], "DD-r²SCAN": [-2.2, -2.2, -4.9, 0.0, 0.0, 1.1], "r²SCAN": [-2.1, -2.1, -4.8, 0.0, 0.0, 1.1]}, "relaxation_volume_Å3": {"HSE06": -2.0, "DD-r²SCAN": -1.9, "r²SCAN": -2.1}, "relaxation_volume_with_the_Fermi_level_at_the_conduction_band_Å3": {"HSE06": -10.8, "DD-r²SCAN": -10.5, "r²SCAN": -10.6}, "slopes_of_the_formation_energy": {"meV_per_%_of_biaxial_strain": {"(0 0 1)": {"HSE06": 11, "DD-r²SCAN": 11, "r²SCAN": 9}}, "meV_per_%_of_strain_under_uniaxial_stress": {"[1 0 0]": {"HSE06": 2, "DD-r²SCAN": 2, "r²SCAN": 2}}}}], "levels": [{"transition": "(+1/0)", "above_the_valence_band_eV": {"HSE06": 0.61, "DD-r²SCAN": 0.95, "r²SCAN": 0.47}, "growth_of_its_distance_from_the_valence_band_meV_per_GPa": {"HSE06": 28, "DD-r²SCAN": 26, "r²SCAN": 28}, "growth_of_its_distance_from_the_conduction_band_meV_per_GPa": {"HSE06": 27, "DD-r²SCAN": 28, "r²SCAN": 26}}, {"transition": "(0/-1)", "above_the_valence_band_eV": {"HSE06": 0.98, "DD-r²SCAN": 1.27, "r²SCAN": 0.77}, "growth_of_its_distance_from_the_valence_band_meV_per_GPa": {"HSE06": 19, "DD-r²SCAN": 19, "r²SCAN": 22}, "growth_of_its_distance_from_the_conduction_band_meV_per_GPa": {"HSE06": 36, "DD-r²SCAN": 34, "r²SCAN": 32}}], "agreement_of_the_methods": "Each of the defect's volumes and slopes has 3 methods. Of the 13 that aren't close to zero, they agree on every sign, and their range is a median 9% of the largest size. They agree on the order of the charges' volumes.", "series_in_HSE06": {"hydrostatic_pressure": {"volume_change_%": [-1.5, 0.0, 1.5], "pressure_GPa": [3.22, 0.0, -2.96], "band_gap_eV": [3.117, 2.944, 2.778], "charge_+1": {"change_in_formation_energy_meV": [-192, 0, 176], "the_same_at_the_conduction_band_meV": [-19, 0, 10], "mean_distance_from_Fe_to_its_6_nearest_O_Å": [1.884, 1.895, 1.905]}, "charge_0": {"change_in_formation_energy_meV": [-104, 0, 93], "mean_distance_from_Fe_to_its_6_nearest_O_Å": [1.949, 1.961, 1.973]}, "charge_-1": {"change_in_formation_energy_meV": [-41, 0, 35], "mean_distance_from_Fe_to_its_6_nearest_O_Å": [2.026, 2.038, 2.05]}, "(+1/0)_above_the_valence_band_eV": [0.697, 0.61, 0.526], "(0/-1)_above_the_valence_band_eV": [1.042, 0.979, 0.921]}, "biaxial_strain_on_(0 0 1)": {"strain_%": [-2.0, -1.0, 0.0, 1.0, 2.0], "stress_GPa": [-6.99, -3.38, 0.0, 3.14, 6.02], "volume_change_per_unit_strain": 1.32, "band_gap_eV": [3.184, 3.058, 2.944, 2.844, 2.76], "rise_of_the_valence_top_beyond_its_mean_slope_meV": [-8, -2, 0, -2, -9], "charge_+1": {"change_in_formation_energy_meV": [-296, -136, 0, 111, 194], "the_same_at_the_conduction_band_meV": [-56, -22, 0, 10, 10], "mean_distance_from_Fe_to_its_6_nearest_O_Å": [1.881, 1.888, 1.895, 1.902, 1.909]}, "charge_0": {"change_in_formation_energy_meV": [-201, -12, 0, -4, -25], "mean_distance_from_Fe_to_its_6_nearest_O_Å": [1.952, 1.953, 1.961, 1.969, 1.976]}, "charge_-1": {"change_in_formation_energy_meV": [-33, -13, 0, 7, 8], "mean_distance_from_Fe_to_its_6_nearest_O_Å": [2.021, 2.029, 2.038, 2.046, 2.054]}, "(+1/0)_above_the_valence_band_eV": [0.704, 0.733, 0.61, 0.495, 0.391], "(0/-1)_above_the_valence_band_eV": [1.147, 0.978, 0.979, 0.99, 1.012]}, "uniaxial_stress_along_[1 0 0]": {"strain_%": [-1.0, 0.0, 1.0], "stress_GPa": [-1.34, 0.0, 1.36], "volume_change_per_unit_strain": 0.27, "band_gap_eV": [2.968, 2.944, 2.923], "charge_+1": {"change_in_formation_energy_meV": [-29, 0, 23], "the_same_at_the_conduction_band_meV": [-5, 0, 2], "mean_distance_from_Fe_to_its_6_nearest_O_Å": [1.893, 1.895, 1.896]}, "charge_0": {"change_in_formation_energy_meV": [-2, 0, 0], "mean_distance_from_Fe_to_its_6_nearest_O_Å": [1.959, 1.961, 1.963]}, "charge_-1": {"change_in_formation_energy_meV": [0, 0, 4], "mean_distance_from_Fe_to_its_6_nearest_O_Å": [2.036, 2.038, 2.04]}, "(+1/0)_above_the_valence_band_eV": [0.637, 0.61, 0.586], "(0/-1)_above_the_valence_band_eV": [0.98, 0.979, 0.983]}}, "run_times": ["HSE06 relaxation and search for lower states of the perfect supercell, in the DFT code (120 atoms): 27 s on one H200.", "HSE06 relaxation and search for lower states, in the DFT code, 4 runs (120 atoms): 24 to 39 s each on one H100.", "HSE06 relaxations and searches for lower states under strain of the perfect supercell, in the DFT code, 2 runs (120 atoms): 42 to 43 s each on one H200.", "HSE06 relaxations and searches for lower states under strain of the perfect supercell, in the DFT code (120 atoms): 67 s on one H100.", "HSE06 relaxations and searches for lower states under strain, in the DFT code, 3 runs (120 atoms): 131 to 198 s each on one H100.", "DD-r²SCAN relaxation and search for lower states of the perfect supercell, in the DFT code (120 atoms): 31 s on one H200.", "DD-r²SCAN relaxation and search for lower states, in the DFT code, 3 runs (120 atoms): 32 to 48 s each on one H100.", "r²SCAN relaxation and search for lower states of the perfect supercell, in the DFT code (120 atoms): 69 s on 8 vCPUs (AMD EPYC).", "r²SCAN relaxation and search for lower states, in the DFT code, 3 runs (120 atoms): 160 to 437 s each on 8 vCPUs (AMD EPYC 9755, Intel Xeon)."]}